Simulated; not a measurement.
{"formula": "La2InSbO7", "space_group": "Imma", "property": "band gap", "method": {"name": "HSE06, without phonons or spin–orbit coupling, but for the values that name the coupling", "program": "dft", "known_error": "In our tests on 31 oxides and halides of Zn, Cd, Ga, In, Ge, Sn or Sb, HSE06's gap was nearly always narrower than the measured one, by 0.55 eV on average."}, "notes": ["The change that spin–orbit coupling makes to the gap is from HSE06 made self-consistent with it."], "values": {"band_gap_eV": 3.83, "gap_type": "direct", "valence_top_at": "Γ", "conduction_bottom_at": "Γ", "least_direct_gap_eV": 3.83, "band_gap_with_spin_orbit_eV": 3.83, "least_direct_gap_with_spin_orbit_eV": 3.83}, "structure": {"cell": {"a": 7.546, "b": 7.673, "c": 10.758}, "sites": [["La", "4a", 0, 0, 0], ["La", "4c", 0.25, 0.25, 0.25], ["In", "4d", 0.25, 0.25, 0.75], ["Sb", "4b", 0, 0, 0.5], ["O", "4e", 0, 0.25, 0.1271], ["O", "4e", 0, 0.25, 0.4366], ["O", "4e", 0, 0.25, 0.8459], ["O", "16j", 0.1932, 0.0311, 0.6232]], "relaxed_in": "r²SCAN", "starting_structure": "a guess, made by putting other elements into another crystal's structure, and relaxing or resizing it with learned potentials"}, "ground_state": {"method": "r²SCAN", "program": "dft", "energy_above_hull_meV_per_atom": 0, "band_gap_eV": 2.94, "band_gap_with_spin_orbit_eV": 2.94, "magnetic_order": "none"}, "run_times": {"this_property": ["HSE06 single point with band energies (22 atoms, 3×3×3 k-mesh, bands at 4 k-points): 32 s on 16 vCPUs (AMD EPYC).", "HSE06 single point (22 atoms, 16 k-points): 13 s on 16 vCPUs (AMD EPYC).", "HSE06+SOC single point (22 atoms, 16 k-points): 90 s on 16 vCPUs (AMD EPYC).", "Together these used 36 vCPU-minutes."]}}